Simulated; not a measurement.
{"formula": "V3Ru4Cu", "space_group": "R-3m", "property": "magnetic ground state among collinear orders", "method": {"name": "r²SCAN", "program": "dft", "known_error": "On metals of V to Ni other than oxides and halides in our tests, it told rightly whether a magnet has a net moment or is an antiferromagnet in 82 of 96, made strong magnets' net moments 14% too large on average, and gave moments to 13 of 22 that have no magnetic order. Its competing phases and elements may have used one too. Put on one zero, their energies agreed within 0.13 meV per atom in nine of ten, but about one magnetic run in fifty ended in another state."}, "values": {"magnetic_order": "none", "kind_of_order_is_decided_in_this_method": true, "net_moment_μB_per_formula_unit": 0.0}, "structure": {"cell": {"a": 4.204, "c": 20.59}, "sites": [["V", "3a", 0, 0, 0], ["V", "6c", 0, 0, 0.2436], ["Ru", "6c", 0, 0, 0.1197], ["Ru", "6c", 0, 0, 0.371], ["Cu", "3b", 0, 0, 0.5]], "relaxed_in": "r²SCAN", "starting_structure": "a guess, made by putting other elements into another crystal's structure, and relaxing or resizing it with learned potentials"}, "ground_state": {"method": "r²SCAN", "program": "dft", "energy_above_hull_meV_per_atom": 0}, "notes_on_the_results": {"notes": ["No lower state came from starting with parallel spins."]}}